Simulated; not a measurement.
{"property": "nucleation of a metal on a surface: a small cluster, flat against heaped", "metal": "Cu", "atoms": 3, "substrate": "Mo(110), with half a layer of O in threefold hollows (2×1)", "series": ["Cu clusters on Mo(110), with half a layer of O in threefold hollows (2×1), by the number of atoms", "Clusters of 3 atoms on Mo(110), with half a layer of O in threefold hollows (2×1), by the metal", "Clusters of 3 Cu atoms, by the substrate"], "slab": "The slab was cut from the bulk crystal, with 4 atomic layers. The lowest 2 are held at the bulk's places. Its cell has 72 atoms. The pattern of O is borrowed from W(110).", "method": "Plane-wave PAW DFT, with a dipole correction, a 3×3 k-mesh and 0.15 eV of Gaussian smearing, from which the energies are extrapolated to none. r²SCAN+rVV10 (cutoff 570 eV) chose the structures. RPBE (510 eV) and PBEsol (510 eV) relaxed those again wherever they give a value, with no wider search. All are on r²SCAN+rVV10's lattice. In the DFT code each final energy had a search for lower electronic states with collinear spins, which doesn't try every magnetic order. There is no spin–orbit, zero-point or thermal term, and no vibrations were calculated. The free atom is in each method's lowest state, which needn't be the real atom's.", "search": "The learned potentials PET-MAD-S v1.6.0 and PET-OMat-S v1.0.0 (with D3) and a third one relaxed 386 random, grown and altered starts, and any that split or came within 4.3 Å of its periodic image was dropped. r²SCAN+rVV10 at 450 eV on a 2×2 k-mesh shifted off Γ began to relax 13 of their low structures, and went on with 8, of which 3 had the full settings. A potential also chose some of the relaxations' steps, but every structure here ends on DFT's own forces (at most 0.06 eV/Å, or 0.08 in the other relaxed methods).", "definitions": "A cluster is heaped if an atom sits on top of others, or stands over 1.2 Å above one and clearly further from the slab, so an upright one counts. Any other is called flat, and can be tilted, puckered or even three-dimensional. Either may be a saddle. One under which a bond of the slab has parted counts apart, as reacted. Reactions, alloying and defects weren't searched for. But for their difference, the energies are of the lower of flat and heaped, and a positive binding is a gain.", "known_errors": "This method missed our own marks against measurements. In r²SCAN+rVV10, dimers' binding on metals had a median error of 47% (0.09 eV; always guessing the measured median gives 34%), too strong in 6 of 14, with the right sign in 10 of 11 changes over 0.1 eV. Lone atoms' binding, nearly all on metals, had a median error of 26% (0.53 eV; always guessing the measured median gives 15%), too strong in 21 of 26, with the right sign in 48 of 62 changes over 0.1 eV. Whether the flat cluster of six is the lower gave the observed wetting in 50 of 59 pairs, and wrongly said 'wets' in 9 and 'does not wet' in 0, while guessing that metals alone are wetted gets 50. No nitride, silica or passivated face was among these. A search of twice the effort from another seed, on 25 random pairs of this sort, ended over 0.1 eV lower for 8 of 129 structures and as much higher for 1 (by at most 1.2 eV, or 11% of that one's binding against free atoms). It found 6 forms that the first hadn't, and missed 3. With a denser mesh (and a metal one layer thicker) or a wider sheet, the binding per atom of 12 clusters of four against free atoms moved by at most 0.09 eV (2%). Heaped less flat moved by at most 0.11 eV (10% of its mean size), but for one case whose new search missed the lowest heap, by 2.0 eV.", "doubts": ["Some of these results are doubtful; see the notes after them."], "energies_eV": {"heaped less flat, for the whole cluster (positive if flat is lower)": {"r²SCAN+rVV10": 1.23, "RPBE": 0.92, "PBEsol": 1.37}, "binding per atom, against lone adatoms": {"r²SCAN+rVV10": 0.29, "RPBE": 0.22, "PBEsol": 0.28}, "binding of the last atom, against a lone adatom": {"r²SCAN+rVV10": 0.45, "RPBE": 0.35, "PBEsol": 0.43}, "energy per atom over the bulk metal": {"r²SCAN+rVV10": 0.85, "RPBE": 0.67, "PBEsol": 0.79}, "binding per atom, against free atoms": {"r²SCAN+rVV10": 3.29, "RPBE": 2.37, "PBEsol": 3.29}}, "agreement_on_the_sign": {"heaped less flat, for the whole cluster (positive if flat is lower)": "all 3 methods agree", "binding per atom, against lone adatoms": "all 3 methods agree"}, "structures_in_r²SCAN+rVV10": {"surface_cell_ang": [[10.89, 0.0], [-3.63, 10.27]], "flat": {"shape": "a line", "raised_atoms": 0, "distances_between_neighbours_ang": [2.49, 2.49], "each_atom's_nearest_in_the_slab_ang": ["Mo 2.57, Mo 2.60, Mo 2.63, O 2.84", "Mo 2.55, Mo 2.61, O 2.71, Mo 2.76", "Mo 2.47, O 2.51, Mo 2.60, Mo 2.81"], "heights_over_the_clean_slab's_highest_atom_but_H_ang": [0.84, 0.88, 0.81], "largest_move_of_a_slab_atom_but_H_ang": 0.14, "bader_charge_e": -0.14, "atoms'_Hirshfeld_moments_muB": [0.0, 0.0, 0.0], "moment_of_the_cell_muB": 0.0, "work_function_eV": 4.6, "binding_within_the_cluster_lifted_off_and_frozen_eV": 3.18, "binding_of_that_frozen_cluster_to_the_slab_eV": 6.69, "distance_to_its_periodic_image_ang": 5.9, "atoms_from_its_middle_ang": ["Cu -0.71 2.39 0.00", "Cu 0.01 0.00 0.04", "Cu 0.70 -2.39 -0.03"], "nearest_slab_atoms_ang": ["Mo 1.57 -1.10 -1.95", "O -1.62 -3.00 -0.81", "Mo 0.67 1.42 -1.98", "Mo -1.97 1.24 -1.92", "Mo -0.17 -3.91 -1.96", "Mo -1.08 -1.32 -1.94", "Mo -0.27 4.02 -2.02", "O -2.53 -0.42 -0.80", "O -3.42 2.19 -0.81", "Mo 2.44 -3.75 -1.93", "O 2.17 2.26 -0.81", "O 1.20 4.81 -0.82", "O 3.08 -0.30 -0.80", "Mo -2.85 3.83 -1.92", "O 3.90 -2.90 -0.81"]}, "heaped": {"shape": "planar", "raised_atoms": 1, "distances_between_neighbours_ang": [2.29, 2.3, 2.3], "each_atom's_nearest_in_the_slab_ang": ["O 3.91", "O 1.99", "O 1.93"], "heights_over_the_clean_slab's_highest_atom_but_H_ang": [3.05, 1.0, 1.23], "largest_move_of_a_slab_atom_but_H_ang": 0.13, "bader_charge_e": 0.51, "atoms'_Hirshfeld_moments_muB": [0.0, 0.0, 0.0], "moment_of_the_cell_muB": 0.0, "work_function_eV": 4.38, "binding_within_the_cluster_lifted_off_and_frozen_eV": 3.94, "binding_of_that_frozen_cluster_to_the_slab_eV": 4.7, "distance_to_its_periodic_image_ang": 8.6, "atoms_from_its_middle_ang": ["Cu -0.12 0.28 1.29", "Cu -1.09 -0.09 -0.76", "Cu 1.20 -0.19 -0.53"], "nearest_slab_atoms_ang": ["O 2.70 -0.62 -1.66", "O -2.77 -0.65 -1.66", "O 1.78 1.93 -1.71", "Mo -1.40 -1.62 -2.89", "Mo -2.31 0.99 -2.89", "Mo 1.19 -1.47 -2.92", "Mo 0.29 1.09 -2.88", "Mo 3.16 1.00 -2.90"]}}, "lone_adatom": {"binding_against_the_free_atom_eV": {"r²SCAN+rVV10": 3.0, "RPBE": 2.15, "PBEsol": 3.01}, "in_r²SCAN+rVV10": {"each_atom's_nearest_in_the_slab_ang": ["Mo 2.54, Mo 2.57, Mo 2.65, O 2.75"], "heights_over_the_clean_slab's_highest_atom_but_H_ang": [0.79], "largest_move_of_a_slab_atom_but_H_ang": 0.07, "bader_charge_e": -0.01, "atoms'_Hirshfeld_moments_muB": [0.0], "moment_of_the_cell_muB": 0.0, "work_function_eV": 4.8}}, "free_atom's_unpaired_electrons": {"r²SCAN+rVV10": 1.0, "RPBE": 1.0, "PBEsol": 1.0}, "bulk_metal_cohesive_energy_eV": {"r²SCAN+rVV10": 4.14, "RPBE": 3.04, "PBEsol": 4.08}, "clean_slab_in_r²SCAN+rVV10": {"work_function_eV": 5.16}, "other_runs": "Those of the lone adatom, the clean slab and the other references are in this pair's record of two atoms, and each smaller cluster's in its own.", "notes_on_the_results": {"doubts": ["With 2 Cu a reacted structure lies lower in r²SCAN+rVV10, so the intact ones that the energies use are only metastable."]}, "run_times": ["relaxations with a learned potential, and not DFT, 4 runs (75 atoms): 1 to 14 s each on one shared H100.", "search for a cluster's structures on the learned potential PET-MAD-S v1.6.0 (75 atoms): 315 s on 8 vCPUs (Intel Xeon).", "search for a cluster's structures on the learned potential PET-OMat-S v1.0.0 (75 atoms): 729 s on 8 vCPUs (Intel Xeon).", "r²SCAN+rVV10 points of a first look at a cluster, in the DFT code, 9 runs (75 atoms): 73 to 176 s each on 8 vCPUs (AMD EPYC, Intel Xeon).", "r²SCAN+rVV10 points of a first look at a cluster (first steps chosen on PET-MAD-S v1.6.0, corrected to them), in the DFT code, 3 runs (75 atoms): 79 to 196 s each on 8 vCPUs (AMD EPYC, Intel Xeon).", "r²SCAN+rVV10 points of a first look at a cluster (first steps chosen on PET-OMat-S v1.0.0, corrected to them), in the DFT code (75 atoms): 94 s on 8 vCPUs (AMD EPYC).", "r²SCAN+rVV10 points that relax a cluster, in the DFT code, 5 runs (75 atoms): 75 to 140 s each on 8 vCPUs (AMD EPYC).", "r²SCAN+rVV10 points that relax a cluster (first steps chosen on PET-MAD-S v1.6.0, corrected to them), in the DFT code (75 atoms): 256 s on 8 vCPUs (AMD EPYC).", "r²SCAN+rVV10 points that relax a cluster, with the search for lower states (first steps chosen on PET-MAD-S v1.6.0, corrected to them), in the DFT code (75 atoms): 881 s on 16 vCPUs (AMD EPYC).", "r²SCAN+rVV10 points that relax a cluster, with the search for lower states, in the DFT code, 2 runs (75 atoms): 1,347 to 5,694 s each on 16 vCPUs (Intel Xeon).", "RPBE points that relax a cluster, with the search for lower states (first steps chosen on PET-MAD-S v1.6.0, corrected to them), in the DFT code (75 atoms): 443 s on 16 vCPUs (AMD EPYC).", "PBEsol points that relax a cluster, with the search for lower states (first steps chosen on PET-MAD-S v1.6.0, corrected to them), in the DFT code (75 atoms): 384 s on 16 vCPUs (AMD EPYC).", "r²SCAN+rVV10 single points of a cluster lifted off its slab, with the search for lower states, in the DFT code, 2 runs (3 atoms): 54 to 131 s each on 8 vCPUs (AMD EPYC).", "RPBE points that relax a cluster, with the search for lower states, in the DFT code (75 atoms): 1,013 s on 16 vCPUs (Intel Xeon).", "PBEsol points that relax a cluster, with the search for lower states, in the DFT code (75 atoms): 363 s on 16 vCPUs (AMD EPYC)."]}